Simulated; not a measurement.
{"material": "Fm-3m MgO(100) on Imma Zn₂SnO₄(010) [spinel (110)]", "family": "junctions of semiconductors and insulators", "design": {"substrate": "Zn2SnO4", "film": "MgO", "fit": 1}, "method": "One abrupt interface between two stoichiometric slabs in vacuum, at 0 K, with the film strained to the substrate. Indices are on the axes of each space group's standard setting. Each crystal was relaxed beforehand in r²SCAN+rVV10 in VASP. The learned potential PET-MAD ranked its faces and endings, and with D3 chose the arrangement, and but for magnetic metals and some other magnets set the film's thinning and inner displacements and each slab's far face, which DFT holds as they are. r²SCAN+rVV10 in our DFT code (PAW, 480 eV, dipole correction) relaxed up to 6 Å on each side of the interface, and the same atoms of each slab alone, for up to three pairs of endings. The values are those of the pair with the highest work of separation less the cost of its two cuts, which is the potential's less what the bare slabs gain in DFT. Band edges are those of the unstrained bulk crystals in HSE06, plus any spin–orbit shift from r²SCAN in VASP, lined up by the atoms' potentials in each slab's middle, and followed to the interface along any field there.", "check_against_measurements": {"summary": "The valence offsets were compared with published measurements on 103 pairs, whatever face was measured, and the conduction offsets on 40, many of them derived from measured gaps. They were 0.91 and 0.93 eV off (root mean square). Half of the valence offsets were within 0.38 eV, but 19 missed by over 1 eV, and the worst by 3.9 eV. Sorted afterwards, those with a face that is said to be made neutral by a partly filled plane, or with a warning of a field, did no better than predicting no change, and those with a gap of over 6 eV were about 1.2 eV off. The work and the dipole are unchecked. About a fifth of the library was added after this comparison: most of its magnets, ordered alloys and semimetals, every crystal of over 24 atoms, and those with Pr, Nd or a noble gas.", "properties": {"valence offset": {"bar": "missed, with a mean error in a change of 0.92 eV, against a bar of 0.35 and 1.76 for predicting no change", "least_change_taken_as_resolved": "0.95 eV"}, "conduction offset": {"bar": "missed, with a mean error in a change of 0.70 eV, against a bar of 0.35 and 1.42 for predicting no change", "least_change_taken_as_resolved": "0.95 eV"}}}, "known_limit": "Our DFT code often warns that a k-mesh, which is shifted off Γ, lacks the crystal's symmetry. For 107 bulk crystals with that warning, the HSE06 gaps were within 0.1 eV of VASP's. Its effect on the slabs is untested.", "warnings": ["Zn₂SnO₄ is a small ordered cell, which stands for a crystal whose mixed atoms are usually disordered. Its gap and band edges may differ from a random one's by a few tenths of an eV.", "Nothing tests how far the two crystals would react in time, or whether this interface could be grown. Other faces, endings or oxygen contents can give very different values."], "substrate": {"formula": "Zn2SnO4", "space_group": "Imma", "lattice_lengths_A": [5.984, 6.236, 8.66], "face": "(010)", "cells_in_the_ending": 1, "outer_planes_before_relaxing": "Sn₂O₄, Zn₄O₄ at 1.7 Å", "on_the_relaxed_bare_face": "each element's outermost atom lies at a depth of 0.0 Å for O, 0.2 Å for Sn and 1.5 Å for Zn", "hse06_gap_eV": 2.82, "r2scan_rvv10_gap_without_spin_orbit_coupling_eV": 1.53, "spin_orbit_coupling_included": true, "bare_ionisation_energy_eV": 7.07, "bare_electron_affinity_eV": 4.26}, "film": {"formula": "MgO", "space_group": "Fm-3m", "lattice_lengths_A": [4.185, 4.185, 4.185], "face": "(100)", "cells_in_the_ending": 1, "outer_planes_before_relaxing": "MgO, MgO at 2.1 Å", "on_the_relaxed_bare_face": "each element's outermost atom lies at a depth of 0.0 Å for O and 0.0 Å for Mg", "note": "The lattice lengths are the unstrained crystal's, and the bare levels the strained film's.", "hse06_gap_eV": 6.69, "r2scan_rvv10_gap_without_spin_orbit_coupling_eV": 5.78, "spin_orbit_coupling_included": false, "bare_ionisation_energy_eV": 6.27, "bare_electron_affinity_eV": -0.42}, "fit": "6 cells of MgO(100) on 1 of Zn₂SnO₄(010), with [011] along [100], in 51.8 Å² and 220 atoms; the film is strained by +1.1% and −2.5% in the plane and +0.6% along its normal", "values": {"valence_offset_eV": -0.66, "conduction_offset_eV": 3.22, "work_of_separation_J_per_m2": 1.32, "shortest_distance_across_A": 2.05, "interface_dipole_eV": -1.46, "alignment": "straddling (type I), with the lower conduction edge in Zn₂SnO₄ and the higher valence edge in Zn₂SnO₄"}, "standard_errors": {"work_of_separation_J_per_m2": 0.01, "valence_offset_eV": 0.2, "conduction_offset_eV": 0.2, "interface_dipole_eV": 0.17, "shortest_distance_across_A": 0.03}, "definitions": {"valence_offset_eV": "The film's valence edge less the substrate's.", "conduction_offset_eV": "The film's conduction edge less the substrate's.", "work_of_separation_J_per_m2": "The energy to part the interface into two relaxed slabs, with the film still strained.", "shortest_distance_across_A": "The shortest distance between an atom of the substrate and one of the film.", "interface_dipole_eV": "How far joining raises the film's levels against the substrate's, from where a common vacuum level puts them.", "standard_errors": "Rough allowances for tied endings, a field in a slab, charge in r²SCAN's bands or a semimetal's gap on the k-mesh. They aren't statistical, and leave out the method's own error."}, "search": ["the learned potential PET-MAD, with D3's dispersion, relaxed 32 placings of 2 pairs of endings, and has a work of separation of 1.49 J/m² for this one", "Zn₂SnO₄ ends, before relaxing and in one cell of its face, in Sn₂O₄, Zn₄O₄ at 1.7 Å", "MgO ends, before relaxing and in one cell of its face, in MgO, MgO at 2.1 Å", "Zn₂SnO₄'s indices are on its ordered cell's axes, and its (010) is the (110) face of its parent spinel"], "other_endings": ["in the same DFT with Zn₂SnO₄ ending in Zn₄O₄, Sn₂O₄ at 1.6 Å, which ranks 0.03 J/m² behind: valence offset −0.26 eV, conduction offset +3.62 eV, dipole −1.12 eV and work of separation 1.30 J/m², with a bare ionisation energy of 7.14 eV for Zn₂SnO₄ and Mg–O nearest across (its joined cell's furthest atom, of Zn, moved 0.44 Å)", "another pair of endings ties with the first, in this ranking or in the potential's alone, so its values could have come first"], "bonding": "shortest distance across 2.05 Å (Mg–O, the film's atom first); contacts within 1.17 times their covalent radii and 0.7 Å of both atoms' shortest: Mg–O 7.7 per nm² at 2.05–2.33 Å, O–Sn 3.9 per nm² at 2.15 Å, Mg–Sn 3.9 per nm² at 2.82 Å", "structure": {"cell_A": [[5.984, 0.0, 0.0], [0.0, 8.66, 0.0], [0.0, 0.0, 56.0]], "symbols": "Zn Zn Zn Zn O O O O O O Sn Sn O O Zn Zn Zn Zn O O O O O O Sn Sn O O Zn Zn Zn Zn O O O O O O Sn Sn O O Zn Zn Zn Zn O O O O O O Sn Sn O O Zn Zn Zn Zn O O O O O O Sn Sn O O Zn Zn Zn Zn O O O O O O Sn Sn O O Zn Zn Zn Zn O O O O O O Sn Sn O O Zn Zn Zn Zn O O O O O O Sn Sn O O Mg O Mg O Mg O Mg O Mg O Mg O Mg O Mg O Mg O Mg O Mg O Mg O Mg O Mg O Mg O Mg O Mg O Mg O Mg O Mg O Mg O Mg O Mg O Mg O Mg O Mg O Mg O Mg O Mg O Mg O Mg O Mg O Mg O Mg O Mg O Mg O Mg O Mg O Mg O Mg O Mg O Mg O Mg O Mg O Mg O Mg O Mg O Mg O Mg O Mg O Mg O Mg O Mg O Mg O", "substrate_atoms": 112, "positions_from_the_learned_potential_A": [[1.5, 6.5, 7.03], [4.49, 6.49, 7.03], [0.0, 3.57, 7.22], [2.99, 0.75, 7.22], [1.45, 8.42, 6.79], [1.54, 4.57, 6.79], [4.53, 8.42, 6.79], [4.45, 4.57, 6.79], [2.99, 6.36, 8.34], [0.0, 6.63, 8.34], [2.99, 4.29, 8.18], [0.0, 0.03, 8.18], [2.99, 2.26, 8.37], [5.98, 2.07, 8.37], [4.49, 2.16, 9.88], [1.5, 2.16, 9.88], [2.99, 7.51, 9.91], [0.0, 5.48, 9.92], [4.38, 4.27, 9.83], [4.59, 0.06, 9.83], [1.6, 4.27, 9.83], [1.39, 0.06, 9.83], [5.98, 2.04, 11.31], [2.99, 2.29, 11.31], [0.0, 0.0, 11.39], [2.99, 4.33, 11.39], [0.0, 6.62, 11.49], [2.99, 6.37, 11.49], [1.5, 6.49, 12.95], [4.49, 6.49, 12.95], [0.0, 3.11, 12.95], [2.99, 1.22, 12.95], [1.4, 8.65, 12.95], [1.59, 4.34, 12.95], [4.59, 8.65, 12.95], [4.39, 4.34, 12.95], [2.99, 6.37, 14.4], [5.98, 6.62, 14.4], [2.99, 4.33, 14.51], [5.98, 0.0, 14.51], [2.99, 2.29, 14.61], [5.98, 2.04, 14.61], [4.49, 2.16, 16.06], [1.5, 2.16, 16.06], [2.99, 7.44, 16.06], [0.0, 5.55, 16.06], [4.39, 4.32, 16.06], [4.59, 0.01, 16.06], [1.59, 4.32, 16.06], [1.4, 0.01, 16.06], [0.0, 2.04, 17.52], [2.99, 2.29, 17.52], [0.0, 0.0, 17.62], [2.99, 4.33, 17.62], [5.98, 6.62, 17.73], [2.99, 6.37, 17.73], [1.5, 6.49, 19.18], [4.49, 6.49, 19.18], [5.98, 3.11, 19.18], [2.99, 1.22, 19.18], [1.4, 8.65, 19.18], [1.59, 4.34, 19.18], [4.59, 8.65, 19.18], [4.39, 4.34, 19.18], [2.99, 6.37, 20.64], [5.98, 6.62, 20.64], [2.99, 4.33, 20.74], [0.0, 0.0, 20.74], [2.99, 2.29, 20.85], [0.0, 2.04, 20.85], [4.49, 2.16, 22.3], [1.5, 2.16, 22.3], [2.99, 7.44, 22.3], [0.0, 5.55, 22.3], [4.39, 4.32, 22.3], [4.59, 0.01, 22.3], [1.59, 4.32, 22.3], [1.4, 0.01, 22.3], [0.0, 2.04, 23.75], [2.99, 2.29, 23.75], [0.0, 0.0, 23.86], [2.99, 4.33, 23.86], [0.0, 6.62, 23.96], [2.99, 6.37, 23.96], [1.5, 6.5, 25.41], [4.49, 6.49, 25.41], [0.02, 3.08, 25.43], [3.01, 1.25, 25.43], [1.42, 0.03, 25.39], [1.6, 4.3, 25.44], [4.6, 0.03, 25.44], [4.41, 4.3, 25.39], [2.97, 6.32, 26.85], [5.97, 6.67, 26.85], [3.04, 4.27, 26.94], [0.05, 0.06, 26.94], [3.05, 2.24, 27.2], [0.06, 2.09, 27.2], [4.62, 2.31, 28.65], [1.62, 2.03, 28.65], [3.12, 7.47, 28.43], [0.13, 5.52, 28.43], [4.5, 4.42, 28.37], [4.69, 0.1, 28.59], [1.7, 4.23, 28.59], [1.51, 8.57, 28.37], [0.74, 1.45, 30.34], [3.74, 2.89, 30.34], [0.12, 8.26, 29.97], [3.11, 4.73, 29.97], [0.77, 6.42, 30.06], [3.76, 6.58, 30.06], [3.93, 3.62, 49.2], [5.43, 2.17, 49.21], [5.43, 2.17, 47.1], [3.93, 3.62, 47.08], [0.94, 0.73, 45.0], [5.43, 2.17, 44.98], [5.43, 2.17, 42.89], [3.93, 0.73, 42.89], [3.93, 3.62, 40.79], [5.43, 2.17, 40.79], [5.43, 2.17, 38.69], [0.94, 3.62, 38.69], [3.94, 3.63, 36.58], [5.43, 2.17, 36.62], [5.42, 2.17, 34.54], [3.92, 3.65, 34.54], [3.98, 3.48, 32.36], [5.41, 2.15, 32.59], [3.93, 0.73, 49.2], [5.43, 7.95, 49.21], [5.43, 7.95, 47.1], [3.93, 0.73, 47.08], [0.94, 6.5, 45.0], [5.43, 7.95, 44.98], [5.43, 7.95, 42.89], [3.93, 6.5, 42.89], [3.93, 0.73, 40.79], [5.43, 7.95, 40.79], [5.43, 7.95, 38.69], [0.94, 0.73, 38.69], [3.93, 0.71, 36.58], [5.43, 7.93, 36.6], [5.44, 7.94, 34.48], [3.94, 0.69, 34.52], [3.88, 0.82, 32.37], [5.45, 8.05, 32.02], [3.93, 6.5, 49.2], [5.43, 5.06, 49.21], [5.43, 5.06, 47.1], [3.93, 6.5, 47.08], [0.94, 3.62, 45.0], [5.43, 5.06, 44.98], [5.43, 5.06, 42.89], [3.93, 3.62, 42.89], [3.93, 6.5, 40.79], [5.43, 5.06, 40.79], [5.43, 5.06, 38.69], [0.94, 6.5, 38.69], [3.93, 6.51, 36.56], [5.43, 5.07, 36.6], [5.42, 5.07, 34.4], [3.94, 6.51, 34.42], [3.95, 6.58, 32.12], [5.41, 5.03, 32.37], [0.94, 3.62, 49.2], [2.44, 2.17, 49.21], [2.43, 2.17, 47.1], [0.94, 3.62, 47.08], [3.93, 0.73, 45.0], [2.44, 2.17, 44.98], [2.44, 2.17, 42.89], [0.94, 0.73, 42.89], [0.94, 3.62, 40.79], [2.44, 2.17, 40.79], [2.44, 2.17, 38.69], [3.93, 3.62, 38.69], [0.93, 3.63, 36.58], [2.44, 2.17, 36.62], [2.43, 2.18, 34.54], [0.95, 3.65, 34.52], [0.89, 3.53, 32.38], [2.42, 2.2, 32.59], [0.94, 0.73, 49.2], [2.44, 7.95, 49.21], [2.43, 7.95, 47.1], [0.94, 0.73, 47.08], [3.93, 6.5, 45.0], [2.44, 7.95, 44.98], [2.44, 7.95, 42.89], [0.94, 6.5, 42.89], [0.94, 0.73, 40.79], [2.44, 7.95, 40.79], [2.44, 7.95, 38.69], [3.93, 0.73, 38.69], [0.94, 0.72, 36.58], [2.44, 7.93, 36.6], [2.43, 7.94, 34.4], [0.92, 0.7, 34.54], [0.99, 0.87, 32.36], [2.42, 7.97, 32.36], [0.94, 6.5, 49.2], [2.44, 5.06, 49.21], [2.43, 5.06, 47.1], [0.94, 6.5, 47.08], [3.93, 3.62, 45.0], [2.44, 5.06, 44.98], [2.44, 5.06, 42.89], [0.94, 3.62, 42.89], [0.94, 6.5, 40.79], [2.44, 5.06, 40.79], [2.44, 5.06, 38.69], [3.93, 6.5, 38.69], [0.94, 6.5, 36.56], [2.44, 5.07, 36.6], [2.45, 5.06, 34.48], [0.94, 6.49, 34.42], [0.96, 6.42, 32.12], [2.46, 4.95, 32.02]], "relaxed_positions_A": [[1.5, 6.5, 7.03], [4.49, 6.49, 7.03], [0.0, 3.57, 7.22], [2.99, 0.75, 7.22], [1.45, 8.42, 6.79], [1.54, 4.57, 6.79], [4.53, 8.42, 6.79], [4.45, 4.57, 6.79], [2.99, 6.36, 8.34], [0.0, 6.63, 8.34], [2.99, 4.29, 8.18], [0.0, 0.03, 8.18], [2.99, 2.26, 8.37], [5.98, 2.07, 8.37], [4.49, 2.16, 9.88], [1.5, 2.16, 9.88], [2.99, 7.51, 9.91], [0.0, 5.48, 9.92], [4.38, 4.27, 9.83], [4.59, 0.06, 9.83], [1.6, 4.27, 9.83], [1.39, 0.06, 9.83], [5.98, 2.04, 11.31], [2.99, 2.29, 11.31], [0.0, 0.0, 11.39], [2.99, 4.33, 11.39], [0.0, 6.62, 11.49], [2.99, 6.37, 11.49], [1.5, 6.49, 12.95], [4.49, 6.49, 12.95], [0.0, 3.11, 12.95], [2.99, 1.22, 12.95], [1.4, 8.65, 12.95], [1.59, 4.34, 12.95], [4.59, 8.65, 12.95], [4.39, 4.34, 12.95], [2.99, 6.37, 14.4], [5.98, 6.62, 14.4], [2.99, 4.33, 14.51], [5.98, 0.0, 14.51], [2.99, 2.29, 14.61], [5.98, 2.04, 14.61], [4.49, 2.16, 16.06], [1.5, 2.16, 16.06], [2.99, 7.44, 16.06], [0.0, 5.55, 16.06], [4.39, 4.32, 16.06], [4.59, 0.01, 16.06], [1.59, 4.32, 16.06], [1.4, 0.01, 16.06], [0.0, 2.04, 17.52], [2.99, 2.29, 17.52], [0.0, 0.0, 17.62], [2.99, 4.33, 17.62], [5.98, 6.62, 17.73], [2.99, 6.37, 17.73], [1.5, 6.49, 19.18], [4.49, 6.49, 19.18], [5.98, 3.11, 19.18], [2.99, 1.22, 19.18], [1.4, 8.65, 19.18], [1.59, 4.34, 19.18], [4.59, 8.65, 19.18], [4.39, 4.34, 19.18], [2.99, 6.37, 20.64], [5.98, 6.62, 20.64], [2.99, 4.33, 20.74], [0.0, 0.0, 20.74], [2.99, 2.29, 20.85], [0.0, 2.04, 20.85], [4.49, 2.16, 22.3], [1.5, 2.16, 22.3], [2.99, 7.44, 22.3], [0.0, 5.55, 22.3], [4.39, 4.32, 22.3], [4.59, 0.01, 22.3], [1.59, 4.32, 22.3], [1.4, 0.01, 22.3], [0.0, 2.04, 23.75], [2.99, 2.29, 23.75], [0.0, 0.0, 23.86], [2.99, 4.33, 23.86], [0.0, 6.62, 23.96], [2.99, 6.37, 23.96], [1.49, 6.49, 25.42], [4.48, 6.5, 25.42], [0.01, 3.08, 25.44], [3.0, 1.25, 25.44], [1.41, 0.03, 25.39], [1.6, 4.3, 25.42], [4.59, 0.03, 25.42], [4.4, 4.3, 25.39], [2.98, 6.29, 26.83], [5.96, 6.7, 26.83], [3.02, 4.23, 26.94], [0.02, 0.1, 26.94], [3.03, 2.22, 27.19], [0.04, 2.11, 27.19], [4.72, 2.31, 28.78], [1.73, 2.02, 28.78], [3.02, 7.46, 28.39], [0.03, 5.52, 28.38], [4.44, 4.38, 28.44], [4.6, 0.05, 28.52], [1.61, 4.28, 28.51], [1.45, 8.61, 28.44], [0.33, 1.57, 30.2], [3.32, 2.76, 30.2], [-0.04, 8.27, 29.95], [2.95, 4.72, 29.95], [0.55, 6.42, 30.05], [3.55, 6.57, 30.05], [3.61, 3.61, 49.19], [5.11, 2.16, 49.2], [5.11, 2.16, 47.09], [3.61, 3.61, 47.08], [0.62, 0.72, 44.99], [5.11, 2.16, 44.98], [5.11, 2.16, 42.89], [3.61, 0.72, 42.89], [3.61, 3.61, 40.78], [5.11, 2.16, 40.78], [5.11, 2.16, 38.68], [0.62, 3.61, 38.68], [3.62, 3.62, 36.57], [5.11, 2.16, 36.58], [5.1, 2.16, 34.52], [3.6, 3.64, 34.5], [3.64, 3.46, 32.39], [5.08, 2.14, 32.55], [3.61, 0.72, 49.19], [5.11, 7.94, 49.2], [5.11, 7.94, 47.09], [3.61, 0.72, 47.08], [0.62, 6.49, 44.99], [5.11, 7.94, 44.98], [5.11, 7.94, 42.89], [3.61, 6.49, 42.89], [3.61, 0.72, 40.78], [5.11, 7.94, 40.78], [5.11, 7.94, 38.68], [0.62, 0.72, 38.68], [3.61, 0.71, 36.57], [5.11, 7.92, 36.57], [5.12, 7.93, 34.49], [3.62, 0.68, 34.48], [3.56, 0.81, 32.33], [5.17, 8.06, 31.95], [3.61, 6.49, 49.19], [5.11, 5.05, 49.2], [5.11, 5.05, 47.09], [3.61, 6.49, 47.08], [0.62, 3.61, 44.99], [5.11, 5.05, 44.98], [5.11, 5.05, 42.89], [3.61, 3.61, 42.89], [3.61, 6.49, 40.78], [5.11, 5.05, 40.78], [5.11, 5.05, 38.68], [0.62, 6.49, 38.68], [3.61, 6.5, 36.56], [5.11, 5.07, 36.56], [5.1, 5.06, 34.38], [3.62, 6.5, 34.35], [3.65, 6.59, 32.09], [5.09, 5.01, 32.3], [0.62, 3.61, 49.19], [2.11, 2.16, 49.2], [2.11, 2.16, 47.09], [0.62, 3.61, 47.08], [3.61, 0.72, 44.99], [2.11, 2.16, 44.98], [2.12, 2.16, 42.89], [0.62, 0.72, 42.89], [0.62, 3.61, 40.78], [2.12, 2.16, 40.78], [2.12, 2.16, 38.68], [3.61, 3.61, 38.68], [0.61, 3.62, 36.57], [2.12, 2.16, 36.58], [2.11, 2.17, 34.52], [0.63, 3.65, 34.48], [0.56, 3.52, 32.33], [2.09, 2.18, 32.55], [0.62, 0.72, 49.19], [2.11, 7.94, 49.2], [2.11, 7.94, 47.09], [0.62, 0.72, 47.08], [3.61, 6.49, 44.99], [2.11, 7.94, 44.98], [2.12, 7.94, 42.89], [0.62, 6.49, 42.89], [0.62, 0.72, 40.78], [2.12, 7.94, 40.78], [2.12, 7.94, 38.68], [3.61, 0.72, 38.68], [0.63, 0.71, 36.58], [2.12, 7.92, 36.56], [2.11, 7.93, 34.38], [0.6, 0.69, 34.5], [0.65, 0.86, 32.39], [2.1, 7.98, 32.3], [0.62, 6.49, 49.19], [2.11, 5.05, 49.2], [2.11, 5.05, 47.09], [0.62, 6.49, 47.08], [3.61, 3.61, 44.99], [2.11, 5.05, 44.98], [2.12, 5.05, 42.89], [0.62, 3.61, 42.89], [0.62, 6.49, 40.78], [2.12, 5.05, 40.78], [2.12, 5.05, 38.68], [3.61, 6.49, 38.68], [0.62, 6.49, 36.56], [2.12, 5.07, 36.57], [2.13, 5.06, 34.49], [0.63, 6.48, 34.35], [0.66, 6.4, 32.09], [2.18, 4.92, 31.95]], "largest_force_eV_per_A": 0.047}, "run_times": ["structure search with the learned potential PET-MAD and D3 (220 atoms): 566 s on 16 vCPUs (AMD EPYC).", "r²SCAN+rVV10 potentials and edges of a bulk crystal in our DFT code, 2 runs (2 to 14 atoms): 6 to 10 s each on 16 vCPUs (AMD EPYC, Intel Xeon).", "HSE06 band edges of a bulk crystal in our DFT code, 2 runs (2 to 14 atoms): 4 to 15 s each on 16 vCPUs (AMD EPYC).", "r²SCAN+rVV10 relaxation of a slab in our DFT code, 5 runs (108 to 220 atoms): 53 to 1,609 s each on 16 vCPUs (AMD EPYC).", "r²SCAN+rVV10 single point of a slab in our DFT code, 5 runs (108 to 220 atoms): 71 to 381 s each on 16 vCPUs (AMD EPYC, Intel Xeon)."]}